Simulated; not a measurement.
{"reaction": "BBr3 + GeH4 → BHBr2 + GeH3Br", "what": "Exchange of ligands in the gas: Br on B changes places with H on the Ge of GeH4.", "about": "One reaction of two uncharged molecules in the gas. The first is a precursor for atomic layer or chemical vapour deposition, a fragment of one or the product of its earlier exchanges, and the other a co-reactant, etchant, by-product or radical that it may meet. Such reactions run where doses overlap, and are only analogues of those on a surface. The reaction was listed by rule, so the same pair may react faster in another way, and its molecules may never have been made. Each is taken as a monomer, though some, such as BH3 and many of Al's, dimerise. Formulas show which atoms are joined, and no multiple bonds.", "method": {"program": "PySCF 2.15.1, in Gaussian basis sets with density fitting. Elements beyond Kr have scalar-relativistic core potentials, and lighter ones no relativity.", "search": "The learned potential OrbMol-v2 searched each molecule's shapes, conformers and spins. It sought the path from random guesses with the bonds half made, and by drawing the free molecules together, and followed each saddle down on both sides. Isomers of one complex are taken to interconvert freely.", "structures": "The lowest few forms of each molecule and the lowest path's saddles were relaxed in ωB97X-D3(BJ), in def2-TZVP with def2-SVP on C and H. So were that path's intermediates, and the reactants' complex and the deepest one where the potential binds them by over 34 kJ/mol, in one whole spin. That functional also gave the harmonic vibrations (by finite differences), the dipoles, the Mayer bond orders and the Hirshfeld charges, whose free atoms are spherical, spin-restricted Hartree–Fock ones.", "energies": "Single points on those structures in def2-TZVPD, with no counterpoise correction. ωB97M-V is the main method, and each molecule has the spin that is lowest in it. Open shells are unrestricted, and so is a singlet saddle, pair's complex or molecule with a partly filled d shell, where ωB97X-D3(BJ) finds that lower. Those states were tested for stability only in that functional, from which the others start. The d⁰ molecules of Cr, Ru and Os were tested too, unless a doubt says otherwise, but are taken as open shells only where all four functionals prefer that by 8 kJ/mol or more, since exact exchange favours it. Other singlet molecules are restricted and untested. r²SCAN has no exact exchange, and usually puts barriers too low. Spin–orbit coupling is left out, but for the levels of free O, OH and halogen atoms, which are from separate first-order PBE0 runs in our DFT code.", "CCSD(T)": "On restricted Hartree–Fock orbitals with a frozen core, in def2-TZVPP, plus MP2's change on going to def2-QZVPP. It isn't extrapolated to a complete basis. Transition metals' outer s and p shells, and the d shells of Ga to Br and In to I, are correlated in these valence bases with no counterpoise correction, which overbinds their saddles and complexes (by up to 26 kJ/mol, or 39%, in a few tests in MP2).", "thermal_terms": "Ideal gases at 1 bar, of rigid rotors with unscaled harmonic vibrations, each in one conformer. The entropy of modes under about 100 cm⁻¹ is damped by Grimme's formula. All the methods share these terms.", "rates": "Transition-state theory from the free reactants over each saddle, with Eckart's tunnelling. That is in series with their meeting, as hard spheres 5 Å across, and with the products' parting, by detailed balance with such a meeting (or for a single product, with its falling apart at kT/h). They're forward rates, in the limit of high pressure, with any complex in a steady state. An error of 10 kJ/mol changes one eightfold at 300 °C. The shared entropies' error can be tenfold too, and isn't in the spread."}, "known_errors": ["Against measurements on small molecules, ωB97M-V missed three of our five marks. Its reaction enthalpies are off by 7 kJ/mol on average (8%) in 27 cases with no transition metal, which passed, and by 20 (24%) in 14 with one, which missed. Its 16 rates of abstraction are off threefold on average, which passed. Its 12 other rates are off twentyfold, and their changes between like cases by 106%, which missed. The worst are its only two of transition metals: Ti(NMe2)4 with NH3 is ten million times too slow, for no known reason, and Fe(CO)4 with H2, which changes spin, 20,000 times too fast. Its 20 activation energies are off by 7 kJ/mol (42%), which missed. In that order CCSD(T), which lacks that Ti case, is off by 6%, 16%, elevenfold, eightfold and 21%. Four more cases have no calculated rate. Nearly all the rates are of silanes and germanes, and none is of Mo, W, Ru, Rh or Ir, nor of an exchange between centres, a silylation, an addition to an oxo or a transfer of O.", "In 47 random cases with a rate, most of them small, a separate search from other random starts gave one over ten times higher in 1 (2%), by 300,000 times, and over ten times lower in 2.", "DFT refines only the potential's lowest saddle for a stage, unless that fails. "], "molecules": {"BBr3": {"spin": "singlet", "reacting_bonds": ["B–Br 1.89 Å, order 1.38"], "charges_e": ["B +0.09"], "dipole_D": 0.0, "symmetry_number": 6}, "GeH4": {"spin": "singlet", "reacting_bonds": ["Ge–H 1.53 Å, order 0.96"], "charges_e": ["Ge +0.24"], "dipole_D": 0.0, "symmetry_number": 12}, "BHBr2": {"spin": "singlet", "reacting_bonds": ["B–H 1.19 Å, order 0.99"], "charges_e": ["B +0.12"], "dipole_D": 0.44, "symmetry_number": 2}, "GeH3Br": {"spin": "singlet", "reacting_bonds": ["Ge–Br 2.30 Å, order 1.01"], "charges_e": ["Ge +0.30"], "dipole_D": 1.96, "symmetry_number": 3}}, "reaction_enthalpy_at_298_K_kJ_mol": {"ωB97M-V": -11.6, "PW6B95-D3(BJ)": -12.3, "PBE0-D3(BJ)": -9.9, "r²SCAN-D4": -7.5, "CCSD(T)": -8.6, "range": "4.8 kJ/mol, 48% of their mean size", "signs": "agree"}, "of_which_zero_point_kJ_mol": 6.1, "reaction_entropy_at_298_K_J_mol_K": 25.0, "ωB97M-V_reaction_free_energy_at_1_bar_kJ_mol": {"100 °C": -21.0, "200 °C": -23.5, "300 °C": -26.0, "400 °C": -28.5}, "paths": [{"whole_spin": "singlet", "tries": 192, "path": "The lowest found. A lower one may exist.", "stages": [{"saddle_between": "the reactants' complex and the products' complex, by descents in DFT", "imaginary_mode_cm-1": "205i", "enthalpy_over_the_free_reactants_at_298_K_kJ_mol": {"ωB97M-V": 86.6, "PW6B95-D3(BJ)": 79.2, "PBE0-D3(BJ)": 75.4, "r²SCAN-D4": 86.9, "CCSD(T)": 93.8, "range": "18.4 kJ/mol, 22% of their mean size", "signs": "agree"}, "of_which_zero_point_kJ_mol": 10.0, "entropy_at_298_K_J_mol_K": -140.0, "parting": ["B–Br 2.07 Å, order 0.94", "Ge–H 1.94 Å, order 0.25"], "forming": ["B–H 1.24 Å, order 0.69", "Ge–Br 2.67 Å, order 0.43"], "other_bonds_between_the_two": ["B–Ge 2.58 Å, order 0.17"], "charge_on_the_first_reactants_atoms_e": -0.25, "structure_Å": "Br 0.00 0.00 0.00; B 1.56 -0.63 -1.21; Br 1.68 -2.60 -1.13; Br 3.20 0.37 -0.86; Ge -0.70 -0.82 -2.45; H -1.14 0.59 -2.83; H -0.08 -1.61 -3.60; H 1.17 -0.30 -2.34; H -1.73 -1.68 -1.73"}]}], "rates": {"°C": [100, 200, 300, 400], "log10_rate_constant_cm3_per_molecule_and_s": {"ωB97M-V": [-25.9, -23.2, -21.4, -20.1], "PW6B95-D3(BJ)": [-24.8, -22.4, -20.7, -19.5], "PBE0-D3(BJ)": [-24.3, -22.0, -20.4, -19.3], "r²SCAN-D4": [-25.9, -23.2, -21.4, -20.2], "CCSD(T)": [-26.9, -24.0, -22.1, -20.7], "range": [2.6, 2.0, 1.7, 1.4]}, "ωB97M-V_log10_chance_per_collision": [-16.4, -13.7, -12.0, -10.7], "ωB97M-V_limited_at_300_°C_by": "a saddle", "ωB97M-V_tunnelling_factor_at_the_highest_saddle": [1.0, 1.0, 1.0, 1.0]}, "run_times": ["search over shapes, conformers and spins, with the learned potential OrbMol-v2, 4 runs (4 to 5 atoms): 10 to 14 s each on 4 vCPUs (AMD EPYC, Intel Xeon).", "ωB97X-D3(BJ) relaxations and vibrations, and single points in four functionals, in PySCF (4 atoms): 130 s on 8 vCPUs (AMD EPYC).", "ωB97X-D3(BJ) relaxations and vibrations, and single points in four functionals, in PySCF, 3 runs (4 to 5 atoms): 24 to 90 s each on 4 vCPUs (AMD EPYC).", "search for a reaction's path, with the learned potential OrbMol-v2, 2 runs (9 atoms): 157 to 375 s each on 16 vCPUs (AMD EPYC).", "ωB97X-D3(BJ) saddle search and vibrations, and single points in four functionals, in PySCF (9 atoms): 1,553 s on 8 vCPUs (AMD EPYC).", "CCSD(T) in a triple-zeta basis, and MP2 in that and a quadruple-zeta one, in PySCF (9 atoms): 1,097 s on 16 vCPUs (AMD EPYC).", "CCSD(T) in a triple-zeta basis, and MP2 in that and a quadruple-zeta one, in PySCF, 2 runs (4 atoms): 49 to 186 s each on 8 vCPUs (AMD EPYC).", "CCSD(T) in a triple-zeta basis, and MP2 in that and a quadruple-zeta one, in PySCF, 2 runs (5 atoms): 44 to 83 s each on 4 vCPUs (AMD EPYC, Intel Xeon)."]}